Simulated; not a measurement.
{"film": "amorphous In–Ga–Zn oxide (In:Ga:Zn = 2:1:1)", "defect": "a doubly ionised oxygen vacancy", "series": "Oxygen vacancies in whole cells of amorphous In–Ga–Zn oxides, from film to film", "method": "Plane-wave PAW DFT in our DFT code, at the one k-point (¼, ¼, ¼) and at the film's own fixed lattice. r²SCAN found the structures, with the middle of a smooth cutoff at 330 eV in the searches and then at 540 eV. HSE06, DD-PBE0 and HISS are single points at those structures, at 510 eV. DD-PBE0 has 1/ε∞ = 0.267 of exact exchange, by the film's calculated ε∞, and HISS is a double range-separated hybrid. An even number of electrons was relaxed without spin, and then tested for a lower magnetic state in r²SCAN, but not in the hybrids. \"HSE06, relaxed\" has each structure converged again in HSE06. The search alone was at the k-point (½, ½, ½). A site is named by the metals about its O in the perfect film. A vacancy's site is the O's place that is left over when all O are matched to those by the least movement. The vacancy was relaxed at every O, and again with each near O halfway into it. Further starts came from a learned potential, which relaxed nine hard shakes at every O, and annealed the 16 lowest sites for 16 ps at up to 900 K. The neutral vacancy was relaxed at every O and about the lowest ionised forms, with metals drawn together, but had no anneal of its own, which may raise the level. A neutral form counts only if it keeps its electrons, though one that gives them to the conduction band may lie lower. A minimum or a hop wasn't kept if its atoms that move over 0.5 Å (16 or more, for a neutral form) form a chain across the cell, and so join their own images. A glass can relax for good when it's disturbed. So at low or limiting minima the defect was undone and the film relaxed, and any gain of over 0.05 eV was added back there, and at each minimum that is nearer to that film than to the first. That test can miss a gain, so a low site may still owe some of its depth to one. It can also find a gain that a form hadn't taken, which puts that form too high. A vacancy's O was put back in its own place and in other holes, 24 of them for the lowest sites. Hops between those minima were then tried in rounds, the likeliest to carry the flow first, by nudged elastic bands, and each saddle was converged and relaxed down both sides. It gets the lesser of their gains, and lies no lower than either. A converged elastic band also joins its own ends, at its top, and a low one that failed to was run longer, with twice the images. A band can step over a narrow saddle or a gain, or pass through a minimum or a hop that spans the cell, and so may join its ends too low. A minimum's chain across the cell was counted from the first film. But once the search had ended, up to two refused minima of charge +2 were tested further, if they lay over 0.05 eV under the lowest and had no chain as counted from a film that had relaxed for good. Each was kept if it stayed that low after more tests for a gain, and also after allowing for its change against plain vacancies in a cell four times as large. A gain that those tests found was also added back at any kept minimum that is nearer to its film than to every earlier one. The long-range barrier is the top of the lowest way that was found from a site to its own periodic image, over the cell's lowest site, without the zero-point energy. The diffusivity D is that of one defect in equilibrium on the whole periodic network, as the mean of three axes. The search aims at the lowest way in any direction, so D is often that of one channel, which repeats from cell to cell. Rates are from harmonic transition-state theory with quantum modes and no thermal expansion, times Skodje and Truhlar's tunnelling factor for a parabolic barrier. A prefactor is one saddle's rate divided by exp(−barrier/kT), so it includes the zero-point energy, which the barrier leaves out. Every method's rate has r²SCAN's prefactor, in which any other mode within 15 cm⁻¹ of zero counts as 15. The modes are the whole cell's, at the search's settings. A site's share of the time includes its vibrations' free energy, and a rate from the lowest site counts only for that site's share. Only the sites and saddles that matter most were converged at 540 eV, and have their own hybrids and modes. The rest keep the search's energies, moved as those moved on average, though a hybrid can reorder them by a few tenths of an eV. A linear fit of ours, of the hybrids' energies to interatomic distances, then picked any further minima of charge +2 that a hybrid might put under the lowest, and up to three of those were converged too. One was passed over if it lay in another relaxed film, or if its own or a neighbour's undoing showed a gain in r²SCAN, or by that fit one of over half its depth in a hybrid. No value is the fit's. It also picked saddles to converge, where their assumed heights made a hybrid's way across seem too low or too high. A step's free energy is never taken as lower than that of either end. Where unconverged minima more than halved D in that way, the weightiest were converged too. A missed hop would make D too low, and a missed deeper site too high. A real film also has rarer and deeper sites than one cell, and other defects that trap, so fewer defects should move more slowly there. A formation energy has the Fermi level at the same method's conduction edge, with the atoms at rest, counts O from ½O₂ and H from ½H₂, and has Kumagai and Oba's correction for a charge's images, as the mean over the cell's converged structures at that charge. The level is the Fermi level at which the lowest forms that were found at the two charges tie, wherever they lie in the cell. It's counted from that edge, so one in the gap is negative. D is the vacancy's, as the net flow of O that it carries, and not a tracer's. D at the edge is for the Fermi level at the conduction edge, if the ionised vacancy freely becomes the cell's lowest neutral one, which is assumed not to move. That one's hops would raise it, and a lower neutral form would lower it. It leaves out the charge +1, and the change in vibrations between those two. In, Ga and Zn count as bonded to O within 2.65, 2.35 and 2.5 Å, and to H within 2.45, 2.2 and 2.25. A bond to O is broken or made if it passes that by 0.15 Å on both sides.", "film's_making": "The film is modelled by 8 cubic, periodic and stoichiometric cells of 171 atoms, with no surface and no hydrogen of their own. A learned potential cooled each from a melt, at 10 K/ps from 1,900 to 700 K, at no pressure. r²SCAN relaxed the cells to zero pressure, though a cube keeps a shear stress of about 1 GPa, and aged them: it put a vacancy (neutral, and +2) or a proton at each O, or a hydride beside each metal atom, relaxed, undid that and relaxed again, and kept any form that was over 0.04 eV lower with no O–O or metal–metal bond. A wider search can still find lower ones. A sputtered or ALD film isn't made so, and its structure may differ.", "known_errors": "An ionised vacancy's change fills much of so small a cell, so one cell's figures are rough. In six cells of different compositions, r²SCAN's search went on with more starts at every O, about 65% more hops and a longer anneal at 1,000 K. That found a lower way across in three, by 0.10 to 0.32 eV, and moved the barrier by 0.13 eV (root mean square; 9%) and D at 300 °C by 0.9 of a decade. In 12 cells the lowest site and the two weightiest saddles were converged again in a cell eight times as large, in r²SCAN at the lower cutoff and with no new search. The heights of 19 saddles moved by 0.27 eV (root mean square; 19% of the mean barrier), and by up to 0.8, while 5 didn't converge. None of those cells was of lowered density. A minimum that is nearer to several relaxed films than to the first takes the greatest of their gains, which may be too much. At the search's own sites every method takes r²SCAN's gain, which the lowest has in about a third of the cells. Some of a site's depth in a hybrid may be a gain of the film's that r²SCAN lacks. The remaining tests were of single hops in such films. At the full cutoff and with opposite finite differences, 12 hops' r²SCAN prefactors moved by 0.08 of a decade (root mean square; 20%), but the harmonic approximation itself wasn't tested. At the same structures, 31 r²SCAN barriers differed in VASP by 0.05 eV (root mean square; 6%). Against the RPA at the same structures, 36 barriers of defects with H were on average 12% lower in r²SCAN, and 7 to 8% in HSE06 and DD-PBE0, while HISS's scattered by 12%. For 24 of bare vacancies, the root mean square difference was 5% in HSE06 and DD-PBE0, 10% in r²SCAN and 14% in HISS.", "lab_check": "We found no measured barrier or rate that is known to be this defect's, so these values are unchecked. Models of films' anneals and transistors' drift that were built on like calculations have missed their tests against measurements.", "cell": {"name": "cell 5", "atoms": "In36 Ga18 Zn18 O99", "side_Å": 13.19, "film's_density_g/cm³": 6.1, "defects_per_cm³": "4e+20"}, "search": "750 relaxations and 630 tried hops gave 582 minima and 331 saddles that were kept. Of those, 7 sites and 7 tops were converged at 540 eV and kept, which in r²SCAN at 300 °C have 100% of the defect's time and 98% of the resistance. The main ones are given.", "lowest_sites": [{"site": "O 164 (In3)", "film's_change": {"furthest_move": "In by 1.60 Å", "move_over_0.5_Å": "4 In, 13 O and 1 Ga", "bonds_broken": "2 In–O, 2 Ga–O and 3 Zn–O", "bonds_made": "8 In–O, 1 Ga–O and 3 Zn–O"}, "over_the_lowest_eV": {"r²SCAN": 0.0, "HSE06": 0.21, "DD-PBE0": 0.25, "HISS": 0.55, "HSE06, relaxed": 0.21}, "share_of_the_defect's_time_in_r²SCAN": {"100 °C": "32%", "400 °C": "28%"}, "notes": ["Here or in a minimum beside it the film itself has relaxed for good, for which 0.07 eV, from the search, was added to every method's energy."]}, {"site": "O 164 (In3)", "film's_change": {"furthest_move": "In by 1.64 Å", "move_over_0.5_Å": "4 In, 13 O and 2 Ga", "bonds_broken": "2 In–O, 3 Ga–O and 3 Zn–O", "bonds_made": "7 In–O, 2 Ga–O and 3 Zn–O"}, "over_the_lowest_eV": {"r²SCAN": 0.01, "HSE06": 0.26, "DD-PBE0": 0.3, "HISS": 0.63, "HSE06, relaxed": 0.25}, "share_of_the_defect's_time_in_r²SCAN": {"100 °C": "67%", "400 °C": "67%"}, "notes": ["Here or in a minimum beside it the film itself has relaxed for good, for which 0.07 eV, from the search, was added to every method's energy."]}, {"site": "O 162 (In2GaZn)", "film's_change": {"furthest_move": "O by 1.68 Å", "move_over_0.5_Å": "6 O, 2 In, 1 Zn and 2 Ga", "bonds_broken": "4 In–O and 3 Zn–O", "bonds_made": "3 In–O, 1 Ga–O and 3 Zn–O"}, "over_the_lowest_eV": {"r²SCAN": 0.08, "HSE06": 0.0, "DD-PBE0": 0.0, "HISS": 0.0, "HSE06, relaxed": 0.0}, "share_of_the_defect's_time_in_r²SCAN": {"100 °C": "0%", "400 °C": "0%"}}], "lowest_way_across_in_r²SCAN": {"steps": 11, "sites": "O 143 (In2Ga), O 131 (In2Zn2), O 164 (In3), O 105 (InGaZn2), O 95 (GaZn2), O 162 (In2GaZn), O 104 (In3), O 143 (In2Ga)"}, "limiting_steps": [{"step": "O moves into the vacancy", "top": "a saddle", "sites": ["InGaZn2", "In2Zn2"], "O_moves_Å": 2.04, "film's_change": {"furthest_move": "O by 2.04 Å", "move_over_0.5_Å": "2 O and 1 Zn", "bonds_broken": "1 In–O and 1 Zn–O", "bonds_made": "2 In–O and 1 Zn–O"}, "moving_O's_metals": "Zn at 1.89 Å (4 O), Zn at 1.94 Å (4 O), Zn at 2.43 Å (4 O)", "atoms_within_3.5_Å_of_the_moving_O_xyz": "O 0.00 0.00 0.00; Zn -1.29 1.09 0.85; Zn 1.40 1.21 -0.60; Zn -0.51 -1.20 -2.05; In 1.56 -1.20 1.83; O -0.13 -2.37 1.40; O 2.35 0.00 -1.71; O 0.34 2.65 -1.51; O 0.89 -2.53 -1.62; O -2.47 0.21 2.20; O 1.97 2.65 0.68; Ga 2.56 -1.76 -1.29; O -0.91 2.99 1.45; In -1.44 -1.58 2.74", "imaginary_wavenumber_cm⁻¹": 154, "over_the_lowest_site_eV": {"r²SCAN": 1.47, "HSE06": 1.88, "DD-PBE0": 1.95, "HISS": 2.45, "HSE06, relaxed": 1.89}, "prefactor_from_r²SCAN's_lowest_site_THz": {"100 °C": 11.0, "200 °C": 9.5, "300 °C": 8.9, "400 °C": 8.6}, "share_of_the_network's_resistance_in_r²SCAN": {"100 °C": "98%", "400 °C": "86%"}}, {"step": "O moves into the vacancy", "top": "a saddle", "sites": ["In2Zn2", "In2Ga"], "O_moves_Å": 1.72, "film's_change": {"furthest_move": "O by 1.72 Å", "move_over_0.5_Å": "3 O and 1 Zn", "bonds_broken": "3 In–O", "bonds_made": "3 In–O and 1 Zn–O"}, "moving_O's_metals": "Ga at 1.76 Å (4 O), Zn at 1.94 Å (5 O), In at 2.64 Å (6 O)", "atoms_within_3.5_Å_of_the_moving_O_xyz": "O 0.00 0.00 0.00; Ga 1.72 0.39 0.06; Zn -1.41 1.01 -0.88; In -0.59 1.33 2.20; O -0.21 -0.87 2.54; O -1.95 1.97 0.70; O -2.39 -0.88 -1.35; O 2.62 -1.26 0.26; In -0.80 -2.26 -1.74; O -0.44 1.98 -2.28; O 2.32 1.70 -1.11; O 2.57 1.14 1.57; In 1.70 -1.89 2.10", "imaginary_wavenumber_cm⁻¹": 157, "over_the_lowest_site_eV": {"r²SCAN": 1.56, "HSE06": 1.65, "DD-PBE0": 1.69, "HISS": 1.99, "HSE06, relaxed": 1.64}, "prefactor_from_r²SCAN's_lowest_site_THz": {"100 °C": 1.2, "200 °C": 1.4, "300 °C": 1.6, "400 °C": 1.7}, "share_of_the_network's_resistance_in_r²SCAN": {"100 °C": "1%", "400 °C": "4%"}}, {"step": "O moves into the vacancy", "top": "a saddle", "sites": ["In3", "In2Ga"], "O_moves_Å": 1.89, "film's_change": {"furthest_move": "O by 1.89 Å", "move_over_0.5_Å": "3 O, 1 Ga and 1 In", "bonds_broken": "3 In–O and 1 Ga–O", "bonds_made": "2 In–O and 1 Ga–O"}, "moving_O's_metals": "In at 1.96 Å (4 O), In at 1.98 Å (5 O)", "atoms_within_3.5_Å_of_the_moving_O_xyz": "O 0.00 0.00 0.00; In 1.54 0.34 -1.18; In -0.98 -1.21 1.23; O -2.67 0.12 1.01; O 0.89 -2.20 1.98; O 1.90 0.27 2.44; O 1.35 -1.22 -2.61; O 1.61 2.29 -1.81; O 3.36 -0.03 -0.26; Ga 1.24 1.95 2.48; In 2.85 -1.39 1.29; O -0.67 3.42 0.11", "imaginary_wavenumber_cm⁻¹": 76, "over_the_lowest_site_eV": {"r²SCAN": 1.44, "HSE06": 1.46, "DD-PBE0": 1.48, "HISS": 1.65, "HSE06, relaxed": 1.45}, "prefactor_from_r²SCAN's_lowest_site_THz": {"100 °C": 0.051, "200 °C": 0.073, "300 °C": 0.088, "400 °C": 0.099}, "share_of_the_network's_resistance_in_r²SCAN": {"100 °C": "1%", "400 °C": "2%"}, "sets_the_barrier_in": ["r²SCAN", "HSE06", "DD-PBE0", "HISS", "HSE06, relaxed"]}], "long-range_barrier_eV": {"r²SCAN": 1.44, "HSE06": 1.46, "DD-PBE0": 1.48, "HISS": 1.65, "HSE06, relaxed": 1.45}, "its_range_across_methods": {"eV": 0.21, "percent_of_their_mean": 14}, "that_barrier_plus_the_lowest_site's_formation_energy_eV": {"r²SCAN": 3.18, "HSE06": 3.35, "DD-PBE0": 4.12, "HISS": 4.39, "HSE06, relaxed": 3.39}, "plainly_relaxed_vacancies_over_the_lowest_site_in_r²SCAN_eV": {"least": 0.26, "median": 1.68}, "level_(+2/0)_between_the_lowest_forms,_from_the_conduction_edge_eV": {"r²SCAN": 0.1, "HSE06": -0.06, "DD-PBE0": -0.42, "HISS": -0.31, "HSE06, relaxed": -0.08}, "diffusivity": {"100 °C": {"log10_of_D_in_cm²/s": {"r²SCAN": -21.5, "HSE06": -21.5, "HISS": -23.7, "HSE06, relaxed": -21.4}, "range_in_decades": 2.3, "log10_of_D_at_the_edge": {"r²SCAN": -21.5, "HSE06": -23.0, "DD-PBE0": -33.0, "HISS": -32.1, "HSE06, relaxed": -23.5}}, "200 °C": {"log10_of_D_in_cm²/s": {"r²SCAN": -17.4, "HSE06": -17.3, "DD-PBE0": -17.4, "HISS": -18.9, "HSE06, relaxed": -17.2}, "range_in_decades": 1.7, "log10_of_D_at_the_edge": {"r²SCAN": -17.4, "HSE06": -18.3, "DD-PBE0": -26.2, "HISS": -25.6, "HSE06, relaxed": -18.8}}, "300 °C": {"log10_of_D_in_cm²/s": {"HSE06": -14.6, "DD-PBE0": -14.6, "HISS": -15.9, "HSE06, relaxed": -14.5}, "range_in_decades": 1.3}, "400 °C": {"log10_of_D_in_cm²/s": {"r²SCAN": -12.8, "HSE06": -12.7, "DD-PBE0": -12.7, "HISS": -13.7, "HSE06, relaxed": -12.7}, "range_in_decades": 1.0, "log10_of_D_at_the_edge": {"r²SCAN": -12.8, "HSE06": -13.2, "DD-PBE0": -18.6, "HISS": -18.3, "HSE06, relaxed": -13.4}}}, "Arrhenius_fit_of_D": {"activation_energy_eV": {"r²SCAN": 1.45, "HSE06": 1.47, "DD-PBE0": 1.5, "HISS": 1.66, "HSE06, relaxed": 1.45}, "log10_of_D0_in_cm²/s": {"r²SCAN": -2.0, "HSE06": -1.7, "DD-PBE0": -1.4, "HISS": -1.2, "HSE06, relaxed": -1.8}}, "notes": ["The defect was undone at 64 minima of charge +2, and gains of up to 0.07 eV were added back at 15 of all 582.", "In the search's r²SCAN a refused minimum lay 0.21 eV (15% of the long-range barrier) under the lowest site, in a film that had relaxed for good, with the gain that was then known added back. It wasn't kept, as its own or a neighbouring minimum's test found a still lower film, though it may not have taken all that gain.", "In the search's r²SCAN a refused minimum lay 0.18 eV (13% of the long-range barrier) under the lowest site, in a film that had relaxed for good, with the gain that was then known added back. It wasn't kept, as its own or a neighbouring minimum's test found a still lower film, though it may not have taken all that gain."], "run_times": ["rough r²SCAN relaxations of a search, in our DFT code, 281 runs (171 atoms): 38 to 2,000 s each on 4 vCPUs (AMD EPYC, Intel Xeon).", "rough r²SCAN searches for saddles, from guesses or nudged elastic bands, with their descents, in our DFT code, 260 runs (170 atoms): 108 to 5,357 s each on 4 vCPUs (AMD EPYC, Intel Xeon).", "rough r²SCAN nudged elastic bands with twice the images, and their saddles and descents, in our DFT code, 4 runs (170 atoms): 1,024 to 2,299 s each on 8 vCPUs (AMD EPYC, Intel Xeon).", "r²SCAN relaxation and single point, in our DFT code, 7 runs (170 atoms): 174 to 389 s each on 8 vCPUs (AMD EPYC, Intel Xeon).", "single points in HSE06, DD-PBE0, HISS, with the search for lower states, in our DFT code, 14 runs (170 atoms): 42 to 84 s each on one H100.", "HSE06 relaxation and single point, in our DFT code, 7 runs (170 atoms): 23 to 26 s each on one H100.", "the whole cell's rough r²SCAN force constants, by finite differences, in our DFT code, 14 runs (170 atoms): 133 to 193 s each on one H100.", "r²SCAN saddle search and single point, in our DFT code, 7 runs (170 atoms): 205 to 483 s each on 8 vCPUs (AMD EPYC, Intel Xeon).", "HSE06 saddle search and single point, in our DFT code, 7 runs (170 atoms): 30 to 41 s each on one H100.", "the molecule O₂ in each method, in our DFT code (2 atoms): 291 s on 8 vCPUs (AMD EPYC)."]}